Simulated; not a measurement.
{"material": "P-3m1 MgBe₂N₂(0001) on R-3m B₆P(0001)", "family": "junctions of semiconductors and insulators", "design": {"substrate": "B6P", "film": "MgBe2N2", "fit": 1}, "method": "One abrupt interface between two stoichiometric slabs in vacuum, at 0 K, with the film strained to the substrate. Indices are on the axes of each space group's standard setting. Each crystal was relaxed beforehand in r²SCAN+rVV10 in VASP. The learned potential PET-MAD ranked its faces and endings, and with D3 chose the arrangement, and but for magnetic metals and some other magnets set the film's thinning and inner displacements and each slab's far face, which DFT holds as they are. r²SCAN+rVV10 in our DFT code (PAW, 480 eV, dipole correction) relaxed up to 6 Å on each side of the interface, and the same atoms of each slab alone, for up to three pairs of endings. The values are those of the pair with the highest work of separation less the cost of its two cuts, which is the potential's less what the bare slabs gain in DFT. Band edges are those of the unstrained bulk crystals in HSE06, plus any spin–orbit shift from r²SCAN in VASP, lined up by the atoms' potentials in each slab's middle, and followed to the interface along any field there.", "check_against_measurements": {"summary": "The valence offsets were compared with published measurements on 103 pairs, whatever face was measured, and the conduction offsets on 40, many of them derived from measured gaps. They were 0.91 and 0.93 eV off (root mean square). Half of the valence offsets were within 0.38 eV, but 19 missed by over 1 eV, and the worst by 3.9 eV. Sorted afterwards, those with a face that is said to be made neutral by a partly filled plane, or with a warning of a field, did no better than predicting no change, and those with a gap of over 6 eV were about 1.2 eV off. The work and the dipole are unchecked. About a fifth of the library was added after this comparison: most of its magnets, ordered alloys and semimetals, every crystal of over 24 atoms, and those with Pr, Nd or a noble gas.", "properties": {"valence offset": {"bar": "missed, with a mean error in a change of 0.92 eV, against a bar of 0.35 and 1.76 for predicting no change", "least_change_taken_as_resolved": "0.95 eV"}, "conduction offset": {"bar": "missed, with a mean error in a change of 0.70 eV, against a bar of 0.35 and 1.42 for predicting no change", "least_change_taken_as_resolved": "0.95 eV"}}}, "warnings": ["Nothing tests how far the two crystals would react in time, or whether this interface could be grown. Other faces, endings or oxygen contents can give very different values."], "caution": "Some of these results are doubtful; see the notes after them.", "substrate": {"formula": "B6P", "space_group": "R-3m", "lattice_lengths_A": [5.972, 5.972, 11.814], "face": "(0001)", "cells_in_the_ending": 1, "outer_planes_before_relaxing": "B₃, P at 0.5 Å, B₃ at 1.1 Å, B₃ at 1.7 Å", "on_the_relaxed_bare_face": "each element's outermost atom lies at a depth of 0.0 Å for B and 0.2 Å for P", "hse06_gap_eV": 3.2, "r2scan_rvv10_gap_without_spin_orbit_coupling_eV": 2.64, "spin_orbit_coupling_included": false, "bare_ionisation_energy_eV": 6.99, "bare_electron_affinity_eV": 3.79}, "film": {"formula": "MgBe2N2", "space_group": "P-3m1", "lattice_lengths_A": [2.937, 2.937, 5.053], "face": "(0001)", "cells_in_the_ending": 1, "outer_planes_before_relaxing": "Be, N at 0.5 Å, Mg at 1.9 Å", "on_the_relaxed_bare_face": "each element's outermost atom lies at a depth of 0.0 Å for Be, 0.3 Å for N and 1.8 Å for Mg", "note": "The lattice lengths are the unstrained crystal's, and the bare levels the strained film's.", "hse06_gap_eV": 5.43, "r2scan_rvv10_gap_without_spin_orbit_coupling_eV": 4.77, "spin_orbit_coupling_included": false, "bare_ionisation_energy_eV": 5.43, "bare_electron_affinity_eV": 0.01}, "fit": "4 cells of MgBe₂N₂(0001) on 1 of B₆P(0001), with [2-1-10] along [11-20], in 30.9 Å² and 150 atoms; the film is strained by +1.7% and +1.7% in the plane and −0.4% along its normal", "values": {"valence_offset_eV": -3.91, "conduction_offset_eV": -1.68, "work_of_separation_J_per_m2": 0.42, "shortest_distance_across_A": 1.58, "interface_dipole_eV": -5.46, "alignment": "staggered (type II), with the lower conduction edge in MgBe₂N₂ and the higher valence edge in B₆P"}, "standard_errors": {"valence_offset_eV": 0.07, "conduction_offset_eV": 0.07, "interface_dipole_eV": 0.07}, "definitions": {"valence_offset_eV": "The film's valence edge less the substrate's.", "conduction_offset_eV": "The film's conduction edge less the substrate's.", "work_of_separation_J_per_m2": "The energy to part the interface into two relaxed slabs, with the film still strained.", "shortest_distance_across_A": "The shortest distance between an atom of the substrate and one of the film.", "interface_dipole_eV": "How far joining raises the film's levels against the substrate's, from where a common vacuum level puts them.", "standard_errors": "Rough allowances for tied endings, a field in a slab, charge in r²SCAN's bands or a semimetal's gap on the k-mesh. They aren't statistical, and leave out the method's own error."}, "search": ["the learned potential PET-MAD, with D3's dispersion, relaxed 32 placings, and has a work of separation of 2.34 J/m² for this one", "B₆P ends, before relaxing and in one cell of its face, in B₃, P at 0.5 Å, B₃ at 1.1 Å, B₃ at 1.7 Å", "MgBe₂N₂ ends, before relaxing and in one cell of its face, in Be, N at 0.5 Å, Mg at 1.9 Å"], "other_endings": [], "bonding": "shortest distance across 1.58 Å (N–B, the film's atom first); contacts within 1.17 times their covalent radii and 0.7 Å of both atoms' shortest: N–B 9.7 per nm² at 1.58 Å, Be–B 19.4 per nm² at 2.03–2.04 Å, Be–P 3.2 per nm² at 2.29 Å", "structure": {"cell_A": [[5.972, 0.0, 0.0], [-2.986, 5.172, 0.0], [0.0, 0.0, 51.84]], "symbols": "B B B P B B B B B B P B B B B B B P B B B B B B P B B B B B B P B B B B B B P B B B B B B P B B B B B B P B B B B B B P B B B B B B P B B B Be N Mg N Be Be N Mg N Be Be N Mg N Be Be N Mg N Be Be N Mg N Be Be N Mg N Be Be N Mg N Be Be N Mg N Be Be N Mg N Be Be N Mg N Be Be N Mg N Be Be N Mg N Be Be N Mg N Be Be N Mg N Be Be N Mg N Be Be N Mg N Be", "substrate_atoms": 70, "positions_from_the_learned_potential_A": [[-0.0, 0.94, 6.79], [2.18, 4.71, 6.79], [-2.18, 4.71, 6.78], [2.98, 1.72, 6.94], [2.99, 3.47, 7.68], [1.47, 0.85, 7.69], [4.5, 0.85, 7.69], [-0.0, 1.65, 8.35], [1.56, 4.35, 8.34], [-1.56, 4.35, 8.34], [-0.0, 3.45, 8.89], [2.99, 4.09, 9.38], [0.93, 0.54, 9.38], [5.04, 0.54, 9.38], [2.99, 2.81, 10.54], [2.04, 1.18, 10.54], [3.93, 1.18, 10.54], [0.0, 3.45, 11.12], [2.99, 0.11, 11.59], [4.38, 2.53, 11.59], [1.59, 2.53, 11.59], [2.99, 3.33, 12.26], [1.59, 0.92, 12.26], [4.38, 0.92, 12.26], [0.0, -0.0, 12.78], [2.99, 0.64, 13.31], [3.92, 2.27, 13.31], [2.05, 2.27, 13.31], [0.0, 4.53, 14.48], [-0.94, 2.91, 14.48], [0.94, 2.91, 14.48], [0.0, -0.0, 15.01], [0.0, 1.84, 15.53], [1.39, 4.25, 15.53], [-1.39, 4.25, 15.53], [0.0, 5.06, 16.2], [-1.39, 2.64, 16.2], [1.39, 2.64, 16.2], [2.99, 1.72, 16.71], [0.0, 2.37, 17.25], [0.94, 3.99, 17.25], [-0.94, 3.99, 17.25], [0.0, 1.08, 18.41], [2.05, 4.63, 18.41], [-2.05, 4.63, 18.41], [2.99, 1.72, 18.95], [2.99, 3.56, 19.47], [1.39, 0.81, 19.47], [4.58, 0.81, 19.47], [0.0, 1.61, 20.14], [1.59, 4.37, 20.14], [-1.59, 4.37, 20.14], [-0.0, 3.45, 20.61], [2.99, 4.08, 21.18], [0.94, 0.54, 21.18], [5.03, 0.54, 21.18], [2.99, 2.78, 22.32], [2.07, 1.2, 22.32], [3.9, 1.19, 22.32], [-0.0, 3.45, 22.84], [2.98, 0.09, 23.4], [4.4, 2.54, 23.4], [1.57, 2.54, 23.4], [2.98, 3.35, 24.01], [1.58, 0.92, 24.02], [4.39, 0.92, 24.02], [-0.0, 0.0, 24.36], [2.98, 0.69, 25.08], [3.88, 2.25, 25.08], [2.08, 2.25, 25.08], [5.96, 0.01, 45.06], [1.48, 0.87, 44.72], [-0.01, 1.74, 43.27], [5.96, 0.01, 41.87], [1.48, 0.87, 41.4], [5.96, 0.01, 40.13], [1.48, 0.87, 39.64], [-0.01, 1.74, 38.25], [5.96, 0.01, 36.86], [1.48, 0.87, 36.37], [5.96, 0.01, 35.09], [1.48, 0.87, 34.61], [-0.01, 1.74, 33.22], [5.96, 0.01, 31.82], [1.48, 0.87, 31.34], [5.96, 0.01, 30.1], [1.49, 0.88, 29.58], [-0.01, 1.7, 28.28], [5.96, 0.01, 27.16], [1.21, 0.71, 26.22], [2.97, 0.01, 45.06], [4.46, 0.87, 44.72], [2.97, 1.74, 43.27], [2.97, 0.01, 41.87], [4.46, 0.87, 41.4], [2.97, 0.01, 40.13], [4.47, 0.87, 39.64], [2.97, 1.74, 38.25], [2.97, 0.01, 36.86], [4.47, 0.87, 36.37], [2.97, 0.01, 35.09], [4.47, 0.87, 34.61], [2.97, 1.74, 33.22], [2.97, 0.01, 31.82], [4.47, 0.87, 31.34], [2.97, 0.05, 30.08], [4.45, 0.88, 29.58], [2.97, 1.74, 28.09], [-0.01, 5.15, 26.49], [4.74, 0.72, 26.23], [4.46, 2.6, 45.06], [-0.02, 3.46, 44.72], [-1.51, 4.32, 43.27], [4.47, 2.6, 41.87], [-0.01, 3.46, 41.4], [4.47, 2.6, 40.13], [-0.01, 3.46, 39.64], [-1.51, 4.32, 38.25], [4.47, 2.6, 36.86], [-0.01, 3.46, 36.37], [4.47, 2.6, 35.09], [-0.01, 3.46, 34.61], [-1.51, 4.32, 33.22], [4.47, 2.6, 31.82], [-0.01, 3.46, 31.34], [4.43, 2.58, 30.08], [-0.01, 3.46, 29.51], [-1.54, 4.34, 28.29], [-1.48, 2.61, 26.49], [-0.01, 3.46, 26.25], [1.48, 2.6, 45.06], [2.97, 3.46, 44.72], [1.48, 4.32, 43.27], [1.48, 2.6, 41.87], [2.97, 3.46, 41.4], [1.48, 2.6, 40.13], [2.97, 3.46, 39.64], [1.48, 4.32, 38.25], [1.48, 2.6, 36.86], [2.97, 3.46, 36.37], [1.48, 2.6, 35.09], [2.97, 3.46, 34.61], [1.48, 4.32, 33.22], [1.48, 2.6, 31.82], [2.97, 3.46, 31.34], [1.51, 2.58, 30.08], [2.97, 3.44, 29.58], [1.51, 4.34, 28.28], [1.46, 2.61, 26.49], [2.98, 3.77, 26.22]], "relaxed_positions_A": [[-0.0, 0.94, 6.79], [2.18, 4.71, 6.79], [-2.18, 4.71, 6.78], [2.98, 1.72, 6.94], [2.99, 3.47, 7.68], [1.47, 0.85, 7.69], [4.5, 0.85, 7.69], [-0.0, 1.65, 8.35], [1.56, 4.35, 8.34], [-1.56, 4.35, 8.34], [-0.0, 3.45, 8.89], [2.99, 4.09, 9.38], [0.93, 0.54, 9.38], [5.04, 0.54, 9.38], [2.99, 2.81, 10.54], [2.04, 1.18, 10.54], [3.93, 1.18, 10.54], [0.0, 3.45, 11.12], [2.99, 0.11, 11.59], [4.38, 2.53, 11.59], [1.59, 2.53, 11.59], [2.99, 3.33, 12.26], [1.59, 0.92, 12.26], [4.38, 0.92, 12.26], [0.0, 0.0, 12.78], [2.99, 0.64, 13.31], [3.92, 2.27, 13.31], [2.05, 2.27, 13.31], [0.0, 4.53, 14.48], [-0.94, 2.91, 14.48], [0.94, 2.91, 14.48], [0.0, 0.0, 15.01], [0.0, 1.84, 15.53], [1.39, 4.25, 15.53], [-1.39, 4.25, 15.53], [0.0, 5.06, 16.2], [-1.39, 2.64, 16.2], [1.39, 2.64, 16.2], [2.99, 1.72, 16.71], [0.0, 2.37, 17.25], [0.94, 3.99, 17.25], [-0.94, 3.99, 17.25], [0.0, 1.08, 18.41], [2.05, 4.63, 18.41], [-2.05, 4.63, 18.41], [2.99, 1.72, 18.95], [2.99, 3.56, 19.47], [1.39, 0.81, 19.47], [4.58, 0.81, 19.47], [0.0, 1.61, 20.14], [1.59, 4.37, 20.14], [-1.59, 4.37, 20.14], [0.0, 3.45, 20.68], [2.99, 4.1, 21.19], [0.93, 0.53, 21.19], [5.05, 0.53, 21.19], [2.99, 2.79, 22.32], [2.07, 1.19, 22.32], [3.91, 1.19, 22.32], [-0.0, 3.45, 23.65], [2.99, 0.12, 23.43], [4.38, 2.53, 23.43], [1.59, 2.53, 23.43], [2.98, 3.33, 24.06], [1.6, 0.93, 24.06], [4.37, 0.92, 24.07], [-0.0, 0.0, 24.27], [2.98, 0.71, 25.17], [3.86, 2.23, 25.17], [2.1, 2.23, 25.17], [5.96, 0.01, 45.0], [1.48, 0.87, 44.66], [-0.01, 1.73, 43.22], [5.96, 0.01, 41.82], [1.48, 0.87, 41.34], [5.96, 0.01, 40.07], [1.48, 0.87, 39.59], [-0.01, 1.73, 38.2], [5.96, 0.01, 36.8], [1.48, 0.87, 36.32], [5.96, 0.01, 35.04], [1.48, 0.87, 34.55], [-0.01, 1.73, 33.16], [5.96, 0.01, 31.77], [1.48, 0.87, 31.28], [5.96, 0.01, 30.0], [1.5, 0.88, 29.54], [-0.01, 1.75, 28.17], [5.96, 0.01, 27.11], [1.23, 0.72, 26.22], [2.97, 0.01, 45.0], [4.46, 0.87, 44.66], [2.97, 1.73, 43.22], [2.97, 0.01, 41.82], [4.46, 0.87, 41.34], [2.97, 0.01, 40.07], [4.46, 0.87, 39.59], [2.97, 1.73, 38.2], [2.97, 0.01, 36.8], [4.46, 0.87, 36.32], [2.97, 0.01, 35.04], [4.46, 0.87, 34.55], [2.97, 1.73, 33.16], [2.97, 0.01, 31.77], [4.46, 0.87, 31.28], [2.97, 0.05, 30.01], [4.45, 0.88, 29.54], [2.97, 1.73, 28.04], [-0.01, 5.18, 26.58], [4.7, 0.73, 26.24], [4.46, 2.59, 45.0], [-0.02, 3.46, 44.66], [-1.51, 4.32, 43.22], [4.46, 2.59, 41.82], [-0.02, 3.46, 41.34], [4.46, 2.59, 40.07], [-0.01, 3.46, 39.59], [-1.51, 4.32, 38.2], [4.46, 2.59, 36.8], [-0.01, 3.46, 36.32], [4.46, 2.59, 35.04], [-0.01, 3.46, 34.55], [-1.51, 4.32, 33.16], [4.46, 2.59, 31.77], [-0.01, 3.46, 31.28], [4.43, 2.58, 30.01], [-0.01, 3.46, 29.48], [-1.49, 4.31, 28.17], [-1.5, 2.59, 26.58], [-0.01, 3.45, 25.94], [1.48, 2.59, 45.0], [2.97, 3.46, 44.66], [1.48, 4.32, 43.22], [1.48, 2.59, 41.82], [2.97, 3.46, 41.34], [1.48, 2.59, 40.07], [2.97, 3.46, 39.59], [1.48, 4.32, 38.2], [1.48, 2.59, 36.8], [2.97, 3.46, 36.32], [1.48, 2.59, 35.04], [2.97, 3.46, 34.55], [1.48, 4.32, 33.16], [1.48, 2.59, 31.77], [2.97, 3.46, 31.28], [1.51, 2.58, 30.01], [2.97, 3.44, 29.54], [1.46, 4.31, 28.17], [1.48, 2.59, 26.57], [2.97, 3.74, 26.22]], "largest_force_eV_per_A": 0.071}, "notes_on_the_results": {"warnings": ["The slab of B₆P carries a field, by which its levels are put 0.14 eV higher at the interface than in its middle. The values are less sure for that.", "The slab of MgBe₂N₂ carries a field, by which its levels are put 0.46 eV lower at the interface than in its middle. The values are less sure for that."]}, "run_times": ["structure search with the learned potential PET-MAD and D3 (150 atoms): 229 s on 16 vCPUs (Intel Xeon).", "r²SCAN+rVV10 potentials and edges of a bulk crystal in our DFT code, 2 runs (5 to 14 atoms): 3 to 4 s each on 16 vCPUs (AMD EPYC).", "HSE06 band edges of a bulk crystal in our DFT code, 2 runs (5 to 14 atoms): 5 to 8 s each on 16 vCPUs (AMD EPYC).", "r²SCAN+rVV10 relaxation of a slab in our DFT code (150 atoms): 3,820 s on 16 vCPUs (Intel Xeon).", "r²SCAN+rVV10 relaxation of a slab in our DFT code (150 atoms): 3,680 s on 16 vCPUs (Intel Xeon).", "r²SCAN+rVV10 single point of a slab in our DFT code (150 atoms): 235 s on 16 vCPUs (AMD EPYC).", "r²SCAN+rVV10 relaxation of a slab in our DFT code, 2 runs (70 to 80 atoms): 54 to 79 s each on 16 vCPUs (Intel Xeon).", "r²SCAN+rVV10 single point of a slab in our DFT code, 2 runs (70 to 80 atoms): 23 to 30 s each on 16 vCPUs (Intel Xeon)."]}